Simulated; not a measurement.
{"formula": "CmHCl2", "space_group": "R3m", "property": "altermagnetism and spin splitting", "method": {"name": "r²SCAN+rVV10", "program": "dft", "known_error": "Its classing of a given order agreed with a second analysis for all 137 antiferromagnets in our tests, so it is as sure as the calculated order and structure."}, "notes": ["These values belong to the calculated collinear order, which may well not be the real one, and another order would have others.", "The values leave out spin–orbit coupling.", "The remaining notes are on the crystal's structure and ground state.", "Nearly all the compounds of Cm from which the hull is built are copies of like elements' compounds, so a missing competing phase is likelier than usual.", "The gap of a halide in r²SCAN+rVV10 is typically 25 to 35% too narrow, by our tests.", "With spin–orbit coupling a gap in r²SCAN+rVV10 is usually too narrow, so it needn't be nearer the real one than the gap without.", "r²SCAN+rVV10 can choose the wrong magnetic order, or give one to a crystal that really has none."], "structure": {"cell": {"a": 3.836, "c": 19.445}, "sites": [["Cm", "3a", 0, 0, 0], ["H", "3a", 0, 0, 0.3334], ["Cl", "3a", 0, 0, 0.5752], ["Cl", "3a", 0, 0, 0.7581]], "relaxed_in": "r²SCAN+rVV10", "starting_structure": "a guess, made by putting other elements into another crystal's structure, with its cell estimated from like compounds, by learned potentials and a fit to DFT's volumes"}, "values": {"is_altermagnet": false, "largest_spin_moment_within_a_sphere_μB": 6.25}, "ground_state": {"method": "r²SCAN+rVV10", "program": "dft", "energy_above_hull_meV_per_atom": 0, "magnetic_order": "antiferromagnetic"}, "notes_on_the_results": {"notes": ["In the calculated order, spins are opposed in 2/3 of the Cm–Cm pairs at 3.84 Å. The real crystal's pattern can be another.", "It isn't an altermagnet, since a translation takes one spin's atoms to the other's, which makes the two spins' bands the same at every k-point. None of the orders that were searched is one."]}}